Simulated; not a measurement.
{"title": "Electromigration barriers: the Al interstitial in Al3Li", "crystal": {"formula": "Al3Li", "structure": "L12", "space group": "Pm-3m (221)", "r²SCAN conventional cell's edges in Å, and its angles": [4.001, 4.001, 4.001, 90.0, 90.0, 90.0]}, "method": "Plane-wave PAW DFT in our DFT code, in a periodic cell of 108 sites, at the perfect crystal's lattice at 0 K, with no spin–orbit coupling or zero-point energy. The learned potential PET-MAD proposed the starting structures, and gives none of the values. Structures and vibrations are r²SCAN's, without spin, with 0.25 eV of Gaussian smearing and k-points about 0.26 Å⁻¹ apart. Energies are single points on an interpolated mesh that is three times as fine, extrapolated from 0.15 eV of smearing to none, each with a search for lower electronic and magnetic states at 0.37 Å⁻¹. PBEsol and RPBE take those structures, scaled to their own volumes of the crystal. The smooth cutoff's middle is 360 eV in r²SCAN and 360 eV in the others. Each energy is corrected to zero pressure, by r²SCAN's stress and bulk modulus. The vibrations of form 2 and form 3 were run separately, in 2 minutes on an H100, and aren't among its listed runs.", "lab_check": "This method missed its lab check. The main method differed from the measured values of 12 energies of vacancies' formation and migration by 12% on average; 5 elements' activation energies of self-diffusion by 3% on average; 5 elements' diffusion coefficients at high temperatures by a factor of 6.9 on average (all too low); 7 tracers' activation energies in compounds by 27% on average (5 too high); and 4 tracers' diffusion coefficients in compounds by a factor of 110 on average (all too low). Those are in Al, Co, Cu, Mo, MoSi2, Ni2Si, Ni3Al, NiAl, TiAl and W, and we found no firm value for Ru, Rh or Ir. Only the compounds' tracers were outside our limits. Compounds were taken as exactly stoichiometric, though a slight excess of one element can move their energies by more than these misses.", "our_tests": "In r²SCAN, in five or six crystals of high symmetry, cells of over twice the size moved 24 single defects' formation energies by 2% on average (0.13 eV at most), and 10 vacancies' barriers by 2% (0.08 eV). One of those cells' 9 searches for an interstitial missed its lowest form, by 0.2 eV. Denser k-points moved such energies by under 1% on average, and prefactors by up to threefold. A second search, on another potential, repeated 20 of 20 defects' barriers, and VASP's single points differed on 13 by under 1% on average (0.04 eV at most). A search can still miss a lower form or route. ", "about": "As this defect travels it carries 1 Al atom with it. A migration barrier is the highest saddle of the lowest route found on which the defect advances without end, over the lowest form that has the same atoms, which needn't lie on that route. How much it carries depends on its number too, so the activation energy adds its formation energy, with atoms taken from or given to the bulk. That is an effective energy at 300 °C, with the chemical potentials that the bulk's single defects set at the exact composition. Rates are from classical harmonic transition-state theory, with the forms in equilibrium with each other, and are poor for barriers under about 0.15 eV. All methods use r²SCAN's vibrations of all the free atoms, in which any mode under 1.0 THz counts as that, but for a saddle's unstable one. Diffusion is that of a walk on the listed hops. A hop with no prefactor of its own takes that of r²SCAN's limiting one, and a form with no vibrations of its own takes the entropy of r²SCAN's lowest. The walk's count of parallel paths can be threefold off. The temperatures stand for a working chip, an accelerated test and the hottest step in making its wiring, at zero pressure. The current's force isn't calculated here. Lengths are in Å, volumes in Å³, charges in e and moments in μB. Bader charges are rough, and are left out where the program found their basins unstable. In r²SCAN the Al interstitial rests at 0 K as Al on Li's site and Li interstitial, which is 0.11 eV lower, and its barrier counts from there.", "search": {"about": "The potential tried the extra atom's hops, alone and in exchange with a neighbour. The defect could have at most two further misplaced atoms or empty sites, within about 5 Å. It sought no saddle over 7 eV. r²SCAN screened the likely hops by single points, and refined the lowest routes by climbing-image elastic bands.", "on the potential": {"forms": 7, "elastic bands": 95}, "in r²SCAN": {"single points": 13, "relaxations": 4, "elastic bands": 1}}, "effective formation energy of its lowest form, eV": {"r²SCAN": 2.36, "PBEsol": 2.17, "RPBE": 2.19, "spread": "0.19 eV, or 8% of their mean size"}, "binding energy of form 1 against its parts far apart (Al on Li's site and Li interstitial), in eV, positive if bound": {"r²SCAN": 0.03, "PBEsol": 0.03, "RPBE": 0.02}, "supercell": [[12.0029, 0.0, 0.0], [0.0, 12.0029, 0.0], [0.0, 0.0, 12.0029]], "perfect crystal, in r²SCAN": {"Li": {"mean Bader charge": 0.85, "mean Bader volume": 3.3}, "Al": {"mean Bader charge": -0.28, "mean Bader volume": 20.2}}, "forms, with energies over each method's lowest": [{"form": 1, "energy, eV": {"r²SCAN": 0.0, "PBEsol": 0.0, "RPBE": 0.0}, "in r²SCAN": {"parts": [{"part": "Al on Li's site", "neighbours": {"Li": "1 at 2.80", "Al": "4 at 2.85, 8 at 2.88"}, "Bader charge": 0.14, "Bader volume": 15.8}, {"part": "Li interstitial", "neighbours": {"Li": "1 at 2.01", "Al": "4 at 2.42, 1 at 2.80"}, "Bader charge": 0.79, "Bader volume": 3.1}], "dumbbell": "Li and Li share Li's site, 2.01 Å apart along about ⟨001⟩.", "the parts' distances from each other, from an antisite's lattice site": [2.87], "other atoms far off any site, with that distance": [["Li", 0.89]], "structure": {"elements, in order": "Li27Al82", "positions": [[0.0006, -0.0001, 4.8868], [0.0002, 0.0, 7.9615], [0.0001, 4.0654, -0.0486], [0.0, 4.0234, 4.0106], [0.0, 4.038, 8.0314], [0.0001, 7.9375, -0.0486], [0.0, 7.9795, 4.0105], [0.0, 7.9649, 8.0314], [4.0654, 0.0, -0.0485], [4.0234, 0.0, 4.0106], [4.0381, -0.0001, 8.0316], [4.0183, 4.0182, -0.0073], [3.9913, 3.9912, 4.0066], [4.0134, 4.0134, 7.9977], [4.0182, 7.9846, -0.0073], [3.9913, 8.0116, 4.0065], [4.0136, 7.9894, 7.9978], [7.9376, 0.0001, -0.0489], [7.9795, -0.0001, 4.0106], [7.9651, 0.0, 8.0313], [7.9846, 4.0183, -0.0074], [8.0115, 3.9912, 4.0066], [7.9895, 4.0134, 7.9977], [7.9848, 7.9847, -0.0073], [8.0117, 8.0117, 4.0065], [7.9895, 7.9894, 7.9978], [-0.0006, 0.0001, 2.8737], [2.0333, 2.0335, -0.0299], [2.2036, -0.0001, 1.8815], [0.0, 2.2041, 1.8814], [1.9253, 1.9252, 3.9912], [2.1298, -0.0002, 6.109], [0.0, 2.1295, 6.1087], [2.0264, 2.0264, 8.035], [2.0008, 0.0, 10.0177], [0.0001, 2.0009, 10.0176], [2.0121, 6.0014, 0.0013], [2.0263, 4.0172, 2.0063], [0.0, 6.0014, 1.9998], [2.0062, 6.0015, 4.0064], [2.0109, 4.0053, 5.9966], [0.0, 6.0014, 6.004], [2.0115, 6.0015, 7.99], [2.0112, 4.0125, 9.9967], [0.0, 6.0015, 9.9927], [2.0336, 9.9695, -0.0299], [2.0263, 7.9858, 2.0063], [0.0, 9.7991, 1.8813], [1.9253, 10.0776, 3.9911], [2.011, 7.9975, 5.9966], [0.0001, 9.8732, 6.1087], [2.0265, 9.9764, 8.0351], [2.0113, 7.9905, 9.9967], [0.0001, 10.0022, 10.0177], [6.0015, 2.0121, 0.0013], [6.0015, 0.0, 1.9998], [4.0171, 2.0262, 2.0063], [6.0015, 2.0061, 4.0063], [6.0015, 0.0, 6.0041], [4.0054, 2.0109, 5.9967], [6.0015, 2.0114, 7.99], [6.0015, 0.0, 9.9927], [4.0124, 2.0112, 9.9967], [6.0015, 6.0015, 0.0011], [6.0014, 4.0096, 2.0101], [4.0096, 6.0015, 2.01], [6.0015, 6.0014, 4.0087], [6.0015, 4.007, 5.9926], [4.0071, 6.0014, 5.9926], [6.0015, 6.0014, 7.9876], [6.0015, 4.0058, 9.995], [4.0058, 6.0014, 9.995], [6.0015, 9.9909, 0.0012], [6.0014, 7.9933, 2.01], [4.0172, 9.9766, 2.0063], [6.0015, 9.9967, 4.0064], [6.0015, 7.9959, 5.9926], [4.0053, 9.9919, 5.9966], [6.0016, 9.9914, 7.99], [6.0015, 7.9972, 9.9951], [4.0124, 9.9916, 9.9967], [9.9697, 2.0336, -0.03], [9.7987, 0.0, 1.881], [7.9857, 2.0263, 2.0063], [10.0777, 1.9251, 3.9909], [9.8736, 0.0, 6.1086], [7.9977, 2.0109, 5.9966], [9.9766, 2.0264, 8.0351], [10.0024, 0.0, 10.0175], [7.9906, 2.0112, 9.9966], [9.9909, 6.0015, 0.0013], [9.9765, 4.0173, 2.0062], [7.9933, 6.0015, 2.0101], [9.9968, 6.0014, 4.0063], [9.992, 4.0052, 5.9965], [7.9959, 6.0014, 5.9926], [9.9915, 6.0015, 7.9899], [9.9917, 4.0125, 9.9966], [7.9971, 6.0015, 9.995], [9.9696, 9.9695, -0.0301], [9.9766, 7.9858, 2.0062], [7.9857, 9.9766, 2.0061], [10.0777, 10.0777, 3.991], [9.992, 7.9977, 5.9966], [7.9977, 9.992, 5.9966], [9.9765, 9.9765, 8.035], [9.9918, 7.9905, 9.9967], [7.9905, 9.9917, 9.9966], [-0.0002, 0.0003, 0.0778]]}}}, {"form": 2, "energy, eV": {"r²SCAN": 0.11, "PBEsol": 0.39, "RPBE": 0.04}, "in r²SCAN": {"parts": [{"part": "Al interstitial", "neighbours": {"Al": "6 at 2.51"}}], "its vibrations' entropy over form 1's, with thermal expansion, in k": 8.0, "its share of these defects at 300 °C": 0.98}}, {"form": 3, "energy, eV": {"r²SCAN": 0.13, "PBEsol": 0.39, "RPBE": 0.06}, "in r²SCAN": {"parts": [{"part": "Al interstitial", "neighbours": {"Al": "1 at 2.47, 4 at 2.51, 1 at 2.79", "Li": "4 at 2.95"}}], "dumbbell": "Al and Al share Al's site, 2.47 Å apart along about ⟨001⟩.", "other atoms far off any site, with that distance": [["Al", 1.22]], "note": "It lies at a hop's highest point, with one unstable vibration, and so isn't counted as a resting form."}}], "hops, with energies likewise": [{"hop": 1, "from form": 2, "to form": 2, "moves": ["Al goes 1.49 Å along about ⟨100⟩, from Al's site to off the sites", "Al goes 1.49 Å along about ⟨100⟩, from off the sites to Al's site"], "saddle, eV": {"r²SCAN": 0.13, "PBEsol": 0.39, "RPBE": 0.07}, "r²SCAN Vineyard prefactor from form 1, THz": 0.086}], "directions": {"in any direction": {"the hops in one period of r²SCAN's route, each in some orientation and sense": [1], "limiting hop": {"r²SCAN": 1, "PBEsol": 1, "RPBE": 1}, "migration barrier, eV": {"r²SCAN": 0.13, "PBEsol": 0.39, "RPBE": 0.07, "spread": "0.33 eV, or 168% of their mean size"}, "form 1 isn't on this route, whose barrier from its own lowest form is, in eV": {"r²SCAN": 0.02, "PBEsol": 0.0, "RPBE": 0.02}, "activation energy, with its formation, eV": {"r²SCAN": 2.49, "PBEsol": 2.56, "RPBE": 2.26, "spread": "0.30 eV, or 12% of their mean size"}, "r²SCAN migration volume": 29.6, "rates": {"r²SCAN unstable mode, i THz": 0.1, "r²SCAN Vineyard prefactor from form 1, in the fixed cell, THz": 0.086, "doubt": "This prefactor is under a hundredth of our hops' median, as the saddle stiffens the fixed cell's vibrations. We haven't tested whether the harmonic approximation holds there, so these rates may be far off.", "prefactor with thermal expansion, as used, THz": 710.0, "log10 of the passages over one such saddle each way, per second, over the number of defects in the lowest form": {"100 °C": {"r²SCAN": 13.1, "PBEsol": 9.6, "RPBE": 14.0, "spread": 4.4}, "300 °C": {"r²SCAN": 13.7, "PBEsol": 11.4, "RPBE": 14.3, "spread": 2.9}, "400 °C": {"r²SCAN": 13.9, "PBEsol": 11.9, "RPBE": 14.4, "spread": 2.5}}}, "log10 of the defect's own diffusion coefficient at 300 °C, in cm²/s": {"r²SCAN": -3.6, "PBEsol": -4.2, "RPBE": -3.6}, "limiting saddle, in r²SCAN": {"moving atoms": [{"element": "Al", "off the straight line": 0.0, "neighbours": {"Al": "1 at 2.47, 4 at 2.51, 1 at 2.80", "Li": "4 at 2.95"}}, {"element": "Al", "off the straight line": 0.0, "neighbours": {"Al": "1 at 2.47, 4 at 2.51, 1 at 2.80", "Li": "4 at 2.95"}}], "structure": {"elements, in order": "Li27Al82", "positions": [[0.0003, 0.108, 0.1081], [0.0003, 0.1079, 3.8931], [-0.0001, -0.0214, 8.0021], [0.0004, 3.8929, 0.1081], [0.0004, 3.8929, 3.8931], [0.0, 4.0223, 8.0021], [-0.0001, 8.0019, -0.0212], [-0.0001, 8.0019, 4.0226], [-0.0001, 8.0018, 8.0021], [4.0405, -0.0402, -0.0401], [4.0405, -0.0403, 4.0414], [4.0134, -0.0323, 8.0021], [4.0406, 4.0412, -0.0401], [4.0406, 4.0411, 4.0414], [4.0135, 4.0332, 8.0021], [4.0134, 8.0019, -0.0321], [4.0135, 8.0019, 4.0333], [4.0028, 8.0019, 8.0021], [7.9624, -0.0402, -0.0401], [7.9623, -0.0403, 4.0414], [7.9898, -0.0322, 8.0021], [7.9624, 4.0412, -0.0401], [7.9624, 4.0412, 4.0413], [7.9898, 4.033, 8.0021], [7.9898, 8.0019, -0.0321], [7.9898, 8.0019, 4.0333], [8.0004, 8.0019, 8.0021], [2.1427, 2.0004, -0.3361], [2.1426, -0.3364, 2.0007], [-1.2314, 2.0005, 2.0006], [2.1427, 2.0004, 4.3374], [2.0024, -0.0487, 6.0454], [-0.0002, 2.0004, 6.064], [2.0162, 2.0004, 8.0021], [2.0024, -0.0487, 9.9588], [-0.0002, 2.0004, 9.9402], [2.0024, 6.0452, -0.0485], [2.1427, 4.3372, 2.0006], [-0.0002, 6.0638, 2.0006], [2.0024, 6.0453, 4.0498], [2.0025, 4.0496, 6.0454], [0.0, 5.9986, 5.9988], [1.9929, 6.0208, 8.0021], [2.0025, 4.0496, 9.9587], [0.0, 5.9986, 10.0054], [2.0024, 9.9586, -0.0485], [2.0162, 8.0019, 2.0007], [-0.0003, 9.94, 2.0007], [2.0024, 9.9585, 4.0498], [1.9929, 8.0019, 6.021], [0.0, 10.0052, 5.9988], [1.9929, 9.983, 8.0021], [1.9929, 8.0019, 9.9832], [0.0, 10.0052, 10.0054], [6.0017, 2.0004, -0.0068], [6.0016, -0.007, 2.0006], [4.0351, 2.0005, 2.0006], [6.0017, 2.0004, 4.008], [6.0016, -0.0142, 6.0155], [4.0815, 2.0004, 6.077], [6.0018, 2.0004, 8.0021], [6.0016, -0.0142, 9.9887], [4.0815, 2.0005, 9.9272], [6.0016, 6.0153, -0.014], [6.0017, 4.0078, 2.0006], [4.0815, 6.0768, 2.0006], [6.0016, 6.0153, 4.0153], [6.0016, 4.0151, 6.0155], [4.001, 6.0142, 6.0144], [6.0016, 6.0094, 8.0021], [6.0016, 4.0151, 9.9887], [4.0009, 6.0142, 9.9898], [6.0016, 9.9885, -0.014], [6.0018, 8.0019, 2.0006], [4.0815, 9.927, 2.0006], [6.0016, 9.9885, 4.0153], [6.0016, 8.0019, 6.0096], [4.0009, 9.9896, 6.0144], [6.0016, 9.9944, 8.0021], [6.0016, 8.0019, 9.9946], [4.0009, 9.9897, 9.9898], [9.8601, 2.0005, -0.3344], [9.8601, -0.3345, 2.0007], [7.9693, 2.0004, 2.0006], [9.8601, 2.0004, 4.3356], [10.0006, -0.0483, 6.0451], [7.922, 2.0004, 6.0767], [9.9867, 2.0004, 8.0021], [10.0006, -0.0483, 9.9591], [7.922, 2.0004, 9.9274], [10.0006, 6.0449, -0.0482], [9.8601, 4.3355, 2.0006], [7.922, 6.0766, 2.0006], [10.0006, 6.0449, 4.0494], [10.0006, 4.0492, 6.0451], [8.0022, 6.0141, 6.0143], [10.0101, 6.0206, 8.0021], [10.0006, 4.0492, 9.9591], [8.0022, 6.0141, 9.9899], [10.0006, 9.9589, -0.0481], [9.9867, 8.0019, 2.0006], [7.922, 9.9273, 2.0006], [10.0006, 9.9589, 4.0494], [10.0101, 8.0019, 6.0208], [8.0022, 9.9897, 6.0143], [10.0101, 9.9832, 8.0021], [10.0101, 8.0019, 9.9834], [8.0022, 9.9897, 9.9899], [1.2364, 2.0004, 2.0006]]}}}}, "for reference, copper's vacancy, calculated alike": {"migration barrier, eV": {"r²SCAN": 0.81, "PBEsol": 0.82, "RPBE": 0.69}, "activation energy, with its formation, eV": {"r²SCAN": 1.96, "PBEsol": 2.07, "RPBE": 1.68}}, "run_times": ["r²SCAN relaxation of the crystal, and its stresses in each functional, in our DFT code (4 atoms): 23 s on 16 vCPUs (AMD EPYC).", "r²SCAN relaxation in our DFT code (108 atoms): 10 s on 16 vCPUs (AMD EPYC).", "r²SCAN single point, with a search for lower electronic states, in our DFT code, 5 runs (108 to 109 atoms): 11 to 25 s each on one H200.", "PBEsol single point, with a search for lower electronic states, in our DFT code, 5 runs (108 to 109 atoms): 9 to 17 s each on one H200.", "RPBE single point, with a search for lower electronic states, in our DFT code, 5 runs (108 to 109 atoms): 9 to 11 s each on one H200.", "r²SCAN vibrations in our DFT code, 4 runs (108 to 109 atoms): 8 to 42 s each on one H200.", "search for forms and paths on a learned potential (109 atoms): 512 s on 16 vCPUs (AMD EPYC).", "r²SCAN single points on proposed structures in our DFT code, 3 runs (109 atoms): 6 to 10 s each on one H200.", "r²SCAN relaxation in our DFT code, 4 runs (109 atoms): 6 to 7 s each on one H200.", "r²SCAN climbing-image elastic band in our DFT code (109 atoms): 13 s on one H200."]}